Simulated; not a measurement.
{"formula": "Mn5FeRh6", "space_group": "Immm", "property": "altermagnetism and spin splitting", "method": {"name": "r²SCAN", "program": "dft", "known_error": "Its classing of a given order agreed with a second analysis for all 137 antiferromagnets in our tests, so it is as sure as the calculated order and structure."}, "notes": ["These values belong to the calculated collinear order, which may well not be the real one, and another order would have others.", "The remaining notes are on the crystal's structure and ground state.", "r²SCAN can give a metal moments that are too large, or that the real one lacks, and can choose the wrong order.", "r²SCAN's large moments on Mn made several metals' volumes over 5% too large in our tests."], "caution": "The crystal's structure or ground state is in some doubt; see the notes after the results.", "values": {"is_altermagnet": false, "largest_spin_moment_within_a_sphere_μB": 3.91}, "structure": {"cell": {"a": 4.238, "b": 6.182, "c": 12.748}, "sites": [["Mn", "2a", 0, 0, 0], ["Mn", "4i", 0, 0, 0.3311], ["Mn", "4j", 0.5, 0, 0.1651], ["Fe", "2d", 0.5, 0, 0.5], ["Rh", "4h", 0, 0.2433, 0.5], ["Rh", "8l", 0, 0.2534, 0.1659]], "relaxed_in": "r²SCAN", "starting_structure": "a guess, made by putting other elements into another crystal's structure, and relaxing or resizing it with learned potentials"}, "ground_state": {"method": "r²SCAN", "program": "dft", "energy_above_hull_meV_per_atom": 0, "magnetic_order": "antiferromagnetic"}, "notes_on_the_results": {"notes": ["In the calculated order, spins are opposed in all of the Mn2–Mn3 pairs at 2.99 Å and in none of the Fe–Mn2 pairs at 3.02 Å. An element's sites are numbered as they come in the structure. The real crystal's pattern can be another.", "It isn't an altermagnet, since a translation takes one spin's atoms to the other's, which makes the two spins' bands the same at every k-point. None of the orders that were searched is one.", "The remaining notes are on the crystal's structure and ground state.", "Against the structure on which the magnetic orders were first compared, the lowest one's relaxation strains the crystal by up to 2.3%.", "The ground state leaves out spin–orbit coupling, which is strong on Rh, and can change or remove the moments, and with them the order and any gap."]}}